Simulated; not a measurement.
{"material": "R-3m YOF(0001) on Fm-3m BaF₂(111)", "family": "junctions of semiconductors and insulators", "design": {"substrate": "BaF2", "film": "YOF", "fit": 1}, "method": "One abrupt interface between two stoichiometric slabs in vacuum, at 0 K, with the film strained to the substrate. Indices are on the axes of each space group's standard setting. Each crystal was relaxed beforehand in r²SCAN+rVV10 in VASP. The learned potential PET-MAD ranked its faces and endings, and with D3 chose the arrangement, and but for magnetic metals and some other magnets set the film's thinning and inner displacements and each slab's far face, which DFT holds as they are. r²SCAN+rVV10 in our DFT code (PAW, 480 eV, dipole correction) relaxed up to 6 Å on each side of the interface, and the same atoms of each slab alone, for up to three pairs of endings. The values are those of the pair with the highest work of separation less the cost of its two cuts, which is the potential's less what the bare slabs gain in DFT. Band edges are those of the unstrained bulk crystals in HSE06, plus any spin–orbit shift from r²SCAN in VASP, lined up by the atoms' potentials in each slab's middle, and followed to the interface along any field there.", "check_against_measurements": {"summary": "The valence offsets were compared with published measurements on 103 pairs, whatever face was measured, and the conduction offsets on 40, many of them derived from measured gaps. They were 0.91 and 0.93 eV off (root mean square). Half of the valence offsets were within 0.38 eV, but 19 missed by over 1 eV, and the worst by 3.9 eV. Sorted afterwards, those with a face that is said to be made neutral by a partly filled plane, or with a warning of a field, did no better than predicting no change, and those with a gap of over 6 eV were about 1.2 eV off. The work and the dipole are unchecked. About a fifth of the library was added after this comparison: most of its magnets, ordered alloys and semimetals, every crystal of over 24 atoms, and those with Pr, Nd or a noble gas.", "properties": {"valence offset": {"bar": "missed, with a mean error in a change of 0.92 eV, against a bar of 0.35 and 1.76 for predicting no change", "least_change_taken_as_resolved": "0.95 eV"}, "conduction offset": {"bar": "missed, with a mean error in a change of 0.70 eV, against a bar of 0.35 and 1.42 for predicting no change", "least_change_taken_as_resolved": "0.95 eV"}}}, "known_limit": "Our DFT code often warns that a k-mesh, which is shifted off Γ, lacks the crystal's symmetry. For 107 bulk crystals with that warning, the HSE06 gaps were within 0.1 eV of VASP's. Its effect on the slabs is untested.", "warnings": ["Nothing tests how far the two crystals would react in time, or whether this interface could be grown. Other faces, endings or oxygen contents can give very different values."], "caution": "Some of these results are doubtful; see the notes after them.", "substrate": {"formula": "BaF2", "space_group": "Fm-3m", "lattice_lengths_A": [6.155, 6.155, 6.155], "face": "(111)", "cells_in_the_ending": 1, "outer_planes_before_relaxing": "F, Ba at 0.9 Å, F at 1.8 Å", "on_the_relaxed_bare_face": "each element's outermost atom lies at a depth of 0.0 Å for F and 0.8 Å for Ba", "hse06_gap_eV": 8.84, "r2scan_rvv10_gap_without_spin_orbit_coupling_eV": 7.31, "spin_orbit_coupling_included": true, "bare_ionisation_energy_eV": 8.93, "bare_electron_affinity_eV": 0.09}, "film": {"formula": "YOF", "space_group": "R-3m", "lattice_lengths_A": [3.786, 3.786, 18.832], "face": "(0001)", "cells_in_the_ending": 1, "outer_planes_before_relaxing": "F, Y at 1.0 Å, O at 1.6 Å", "on_the_relaxed_bare_face": "each element's outermost atom lies at a depth of 0.0 Å for F, 1.1 Å for Y and 1.6 Å for O", "note": "The lattice lengths are the unstrained crystal's, and the bare levels the strained film's.", "hse06_gap_eV": 6.66, "r2scan_rvv10_gap_without_spin_orbit_coupling_eV": 5.47, "spin_orbit_coupling_included": true, "bare_ionisation_energy_eV": 7.51, "bare_electron_affinity_eV": 0.85}, "fit": "4 cells of YOF(0001) on 3 of BaF₂(111), with [11-20] along [1-21], in 49.2 Å² and 126 atoms; the film is strained by −0.4% and −0.4% in the plane and +0.5% along its normal", "values": {"valence_offset_eV": 2.1, "conduction_offset_eV": -0.07, "work_of_separation_J_per_m2": 0.52, "shortest_distance_across_A": 2.22, "interface_dipole_eV": 0.68, "alignment": "between types I and II, as the two conduction edges are nearly level"}, "standard_errors": {}, "definitions": {"valence_offset_eV": "The film's valence edge less the substrate's.", "conduction_offset_eV": "The film's conduction edge less the substrate's.", "work_of_separation_J_per_m2": "The energy to part the interface into two relaxed slabs, with the film still strained.", "shortest_distance_across_A": "The shortest distance between an atom of the substrate and one of the film.", "interface_dipole_eV": "How far joining raises the film's levels against the substrate's, from where a common vacuum level puts them."}, "search": ["the learned potential PET-MAD, with D3's dispersion, relaxed 32 placings, and has a work of separation of 0.57 J/m² for this one", "BaF₂ ends, before relaxing and in one cell of its face, in F, Ba at 0.9 Å, F at 1.8 Å", "YOF ends, before relaxing and in one cell of its face, in F, Y at 1.0 Å, O at 1.6 Å"], "other_endings": [], "bonding": "shortest distance across 2.22 Å (Y–F, the film's atom first); contacts within 1.17 times their covalent radii and 0.7 Å of both atoms' shortest: Y–F 4.1 per nm² at 2.22–2.42 Å, F–Ba 8.1 per nm² at 2.77–2.89 Å", "structure": {"cell_A": [[0.0, 7.539, 0.0], [-6.529, -3.769, 0.0], [0.0, 0.0, 53.76]], "symbols": "F Ba F F Ba F F Ba F F Ba F F Ba F F Ba F F Ba F F Ba F F Ba F F Ba F F Ba F F Ba F F Ba F F Ba F F Ba F F Ba F F Ba F F Ba F F Y O O Y F F Y O O Y F F Y O O Y F F Y O O Y F F Y O O Y F F Y O O Y F F Y O O Y F F Y O O Y F F Y O O Y F F Y O O Y F F Y O O Y F F Y O O Y F", "substrate_atoms": 54, "positions_from_the_learned_potential_A": [[-4.35, -0.0, 7.46], [-2.18, 1.25, 8.28], [-4.35, 2.51, 9.19], [-2.18, 1.26, 10.93], [-4.36, 2.51, 11.84], [-4.35, 0.0, 12.74], [-4.35, 2.51, 14.51], [-4.35, 0.0, 15.4], [-2.18, 1.26, 16.29], [-4.35, 0.0, 18.07], [-2.18, 1.26, 18.96], [-4.35, 2.51, 19.85], [-2.18, 1.26, 21.62], [-4.34, 2.5, 22.52], [-4.39, -0.0, 23.47], [-4.2, 2.5, 25.22], [-4.34, -0.02, 26.14], [-1.93, -0.12, 27.6], [-6.53, 3.77, 7.46], [-4.36, 5.02, 8.28], [-0.0, 2.51, 9.19], [-4.35, -2.51, 10.93], [-0.0, 2.51, 11.84], [0.0, 0.0, 12.74], [-6.53, -1.26, 14.51], [0.0, 0.0, 15.4], [-4.35, -2.51, 16.29], [0.0, 0.0, 18.07], [-4.35, 5.03, 18.96], [-6.53, -1.26, 19.85], [-4.35, 5.03, 21.62], [-0.01, 2.52, 22.54], [-6.5, 3.76, 23.39], [-0.09, 2.46, 25.24], [-6.45, 3.71, 26.02], [-4.51, -2.43, 27.21], [-2.18, 3.77, 7.46], [-0.0, 5.02, 8.28], [-2.18, 6.28, 9.19], [-6.53, 1.26, 10.93], [-2.18, -1.26, 11.84], [-2.18, 3.77, 12.74], [-2.18, 6.28, 14.51], [-2.18, 3.77, 15.4], [-6.53, 1.26, 16.29], [-2.18, 3.77, 18.07], [-6.53, 1.26, 18.96], [-2.18, 6.28, 19.85], [-6.53, 1.26, 21.62], [-2.19, -1.26, 22.49], [-2.18, 3.78, 23.44], [-2.25, -1.24, 25.08], [-2.19, 3.92, 26.13], [-6.49, 1.25, 26.58], [-1.41, 3.3, 46.3], [-2.49, 5.18, 45.23], [-3.58, 3.3, 44.65], [-2.5, 5.18, 42.97], [-3.58, -0.47, 42.4], [-1.41, 3.3, 41.33], [-0.32, 5.18, 39.98], [-1.41, 3.3, 38.92], [-2.5, 5.18, 38.36], [-1.41, 3.3, 36.64], [-2.5, 5.18, 36.08], [-3.58, 3.3, 35.02], [-2.51, 5.18, 33.64], [-3.58, -0.47, 32.56], [-1.4, 3.28, 32.04], [-0.28, 5.14, 30.37], [-1.42, 3.29, 29.81], [-2.37, 5.03, 28.7], [-1.41, -0.47, 46.3], [-2.49, 1.41, 45.23], [-3.58, -0.47, 44.65], [-2.5, 1.41, 42.97], [-3.58, 3.3, 42.4], [-1.41, -0.47, 41.33], [-0.32, 1.41, 39.98], [-1.41, -0.47, 38.92], [-2.5, 1.41, 38.36], [-1.41, -0.47, 36.64], [-2.5, 1.41, 36.08], [-3.58, -0.47, 35.02], [-2.5, 1.41, 33.64], [-3.6, 3.33, 32.6], [-1.4, -0.5, 32.03], [-0.37, 1.37, 30.21], [-1.37, -0.58, 29.7], [-2.85, 2.18, 28.23], [-4.67, 1.42, 46.3], [-5.76, 3.3, 45.23], [-0.32, 5.18, 44.65], [-5.76, 3.3, 42.97], [-0.32, 1.41, 42.4], [-4.67, 1.41, 41.33], [-3.58, 3.3, 39.98], [-4.67, 1.41, 38.92], [-5.76, 3.3, 38.36], [-4.67, 1.41, 36.64], [-5.76, 3.3, 36.08], [-0.32, 5.18, 35.02], [-5.75, 3.31, 33.63], [-0.32, 1.39, 32.56], [-4.66, 1.41, 32.03], [-3.61, 3.34, 30.4], [-4.66, 1.47, 29.78], [-5.75, 3.21, 28.66], [-4.67, -2.35, 46.3], [-5.76, -0.47, 45.23], [-0.32, 1.41, 44.65], [-5.76, -0.47, 42.97], [-0.32, 5.18, 42.4], [-4.67, -2.36, 41.33], [-3.58, -0.47, 39.98], [-4.67, -2.36, 38.92], [-5.76, -0.47, 38.36], [-4.67, -2.36, 36.64], [-5.76, -0.47, 36.08], [-0.32, 1.41, 35.02], [-5.76, -0.47, 33.65], [-0.31, 5.17, 32.61], [-4.7, -2.31, 31.97], [-3.55, -0.43, 30.21], [-4.66, -2.35, 29.61], [-5.77, -0.42, 28.65]], "relaxed_positions_A": [[-4.35, -0.0, 7.46], [-2.18, 1.25, 8.28], [-4.35, 2.51, 9.19], [-2.18, 1.26, 10.93], [-4.36, 2.51, 11.84], [-4.35, 0.0, 12.74], [-4.35, 2.51, 14.51], [-4.35, 0.0, 15.4], [-2.18, 1.26, 16.29], [-4.35, 0.0, 18.07], [-2.18, 1.26, 18.96], [-4.35, 2.51, 19.85], [-2.18, 1.26, 21.62], [-4.34, 2.5, 22.53], [-4.39, -0.0, 23.47], [-4.2, 2.5, 25.21], [-4.34, -0.02, 26.15], [-1.93, -0.13, 27.58], [-6.53, 3.77, 7.46], [-4.36, 5.02, 8.28], [-0.0, 2.51, 9.19], [-4.35, -2.51, 10.93], [-0.0, 2.51, 11.84], [0.0, 0.0, 12.74], [-6.53, -1.26, 14.51], [0.0, 0.0, 15.4], [-4.35, -2.51, 16.29], [0.0, 0.0, 18.07], [-4.35, 5.03, 18.96], [-6.53, -1.26, 19.85], [-4.35, 5.03, 21.62], [-0.01, 2.52, 22.55], [-6.5, 3.76, 23.39], [-0.1, 2.46, 25.25], [-6.45, 3.71, 26.02], [-4.5, -2.43, 27.2], [-2.18, 3.77, 7.46], [-0.0, 5.02, 8.28], [-2.18, 6.28, 9.19], [-6.53, 1.26, 10.93], [-2.18, -1.26, 11.84], [-2.18, 3.77, 12.74], [-2.18, 6.28, 14.51], [-2.18, 3.77, 15.4], [-6.53, 1.26, 16.29], [-2.18, 3.77, 18.07], [-6.53, 1.26, 18.96], [-2.18, 6.28, 19.85], [-6.53, 1.26, 21.62], [-2.18, -1.26, 22.49], [-2.18, 3.79, 23.44], [-2.25, -1.23, 25.08], [-2.2, 3.93, 26.13], [-6.49, 1.26, 26.59], [-1.41, 3.3, 46.26], [-2.49, 5.18, 45.19], [-3.58, 3.3, 44.62], [-2.49, 5.18, 42.93], [-3.58, -0.47, 42.36], [-1.41, 3.3, 41.3], [-0.32, 5.18, 39.94], [-1.41, 3.3, 38.88], [-2.5, 5.18, 38.32], [-1.41, 3.3, 36.6], [-2.5, 5.18, 36.04], [-3.58, 3.3, 34.98], [-2.51, 5.18, 33.62], [-3.58, -0.47, 32.54], [-1.4, 3.28, 32.03], [-0.28, 5.14, 30.36], [-1.42, 3.29, 29.8], [-2.37, 5.03, 28.7], [-1.41, -0.47, 46.26], [-2.49, 1.41, 45.19], [-3.58, -0.47, 44.62], [-2.49, 1.41, 42.93], [-3.58, 3.3, 42.36], [-1.41, -0.47, 41.3], [-0.32, 1.41, 39.94], [-1.41, -0.47, 38.88], [-2.5, 1.41, 38.32], [-1.41, -0.47, 36.6], [-2.5, 1.41, 36.04], [-3.58, -0.47, 34.98], [-2.5, 1.41, 33.62], [-3.6, 3.32, 32.59], [-1.4, -0.5, 32.01], [-0.37, 1.37, 30.2], [-1.37, -0.58, 29.69], [-2.84, 2.18, 28.22], [-4.67, 1.42, 46.26], [-5.76, 3.3, 45.19], [-0.32, 5.18, 44.62], [-5.76, 3.3, 42.93], [-0.32, 1.41, 42.36], [-4.67, 1.41, 41.3], [-3.58, 3.3, 39.94], [-4.67, 1.41, 38.88], [-5.76, 3.3, 38.32], [-4.67, 1.41, 36.6], [-5.76, 3.3, 36.04], [-0.32, 5.18, 34.98], [-5.75, 3.31, 33.62], [-0.32, 1.39, 32.55], [-4.66, 1.41, 32.02], [-3.61, 3.33, 30.39], [-4.67, 1.46, 29.78], [-5.75, 3.21, 28.66], [-4.67, -2.35, 46.26], [-5.76, -0.47, 45.19], [-0.32, 1.41, 44.62], [-5.76, -0.47, 42.93], [-0.32, 5.18, 42.36], [-4.67, -2.36, 41.3], [-3.58, -0.47, 39.94], [-4.67, -2.36, 38.88], [-5.76, -0.47, 38.32], [-4.67, -2.36, 36.6], [-5.76, -0.47, 36.04], [-0.32, 1.41, 34.98], [-5.76, -0.48, 33.63], [-0.31, 5.17, 32.6], [-4.7, -2.31, 31.95], [-3.55, -0.43, 30.2], [-4.66, -2.36, 29.61], [-5.76, -0.42, 28.64]], "largest_force_eV_per_A": 0.046}, "notes_on_the_results": {"warnings": ["The joined cell has rearranged, moving an atom of F in BaF₂ by 1.5 Å, and another search could end elsewhere."]}, "run_times": ["structure search with the learned potential PET-MAD and D3 (126 atoms): 259 s on 16 vCPUs (AMD EPYC).", "r²SCAN+rVV10 potentials and edges of a bulk crystal in our DFT code, 2 runs (3 to 6 atoms): 10 to 11 s each on 16 vCPUs (AMD EPYC).", "HSE06 band edges of a bulk crystal in our DFT code, 2 runs (3 to 6 atoms): 6 to 9 s each on 16 vCPUs (AMD EPYC).", "r²SCAN+rVV10 relaxation of a slab in our DFT code, 3 runs (54 to 126 atoms): 36 to 569 s each on 16 vCPUs (AMD EPYC, Intel Xeon).", "r²SCAN+rVV10 single point of a slab in our DFT code, 3 runs (54 to 126 atoms): 32 to 216 s each on 16 vCPUs (AMD EPYC, Intel Xeon)."]}